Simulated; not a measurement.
{"material": "P4₂/mnm IrO₂(100) on P4₂/nmc ZrO₂(100)", "family": "metals on semiconductors and insulators", "design": {"substrate": "ZrO2 P4_2/nmc", "film": "IrO2", "fit": 1}, "method": "One abrupt interface between two stoichiometric slabs in vacuum, at 0 K, with the film strained to the substrate. Indices are on the axes of each space group's standard setting. Each crystal was relaxed beforehand in r²SCAN+rVV10 in VASP. The learned potential PET-MAD ranked its faces and endings, and with D3 chose the arrangement, and but for magnetic metals and some other magnets set the film's thinning and inner displacements and each slab's far face, which DFT holds as they are. r²SCAN+rVV10 in our DFT code (PAW, 480 eV, dipole correction) relaxed up to 6 Å on each side of the interface, and the same atoms of each slab alone, for up to three pairs of endings. The values are those of the pair with the highest work of separation less the cost of its two cuts, which is the potential's less what the bare slabs gain in DFT. Band edges are those of the unstrained bulk crystals in HSE06, plus any spin–orbit shift from r²SCAN in VASP, lined up by the atoms' potentials in each slab's middle, and followed to the interface along any field there.", "check_against_measurements": {"summary": "The barriers were compared with published measurements on 249 pairs, whatever face was measured and with a pair's two barriers related by its measured gap, and were 0.45 eV off for electrons and 0.53 for holes (root mean square), with the largest misses on wide gaps. Their differences between two substrates under one metal beat predicting none, though for electrons only narrowly without the gaps of over 5 eV, but those between two metals on one substrate didn't: they were 0.44 eV off against 0.38, though 70% of those measured at 0.2 eV or more had the right sign. The works were compared with those of 62 pairs, mostly from liquid drops on ceramics or glass and then raised by 28% (the median by which the solid metals' calculated surface energies exceed their liquids' measured surface tensions), and were 0.76 J/m² too high on average, most of all on nitrides, SiC and diamond, and their differences were worse than predicting none (1.04 against 0.54 J/m²). The dipole is unchecked. Where two metals' barriers were calculated to differ by 0.65 eV or more, the measured difference was typically a third of that, so a ranking of metals is the calculation's, and may not hold in real contacts. The 25 electron barriers that were calculated at 0.6 eV or less, with 1.5 eV or more for holes, were 0.5 eV too low on average. About a fifth of the library was added after this comparison: most of its magnets, ordered alloys and semimetals, every crystal of over 24 atoms, and those with Pr, Nd or a noble gas. Eleven electron barriers with those metals, seven of them Cr's, were then 0.77 eV off, or 0.43 without Cr on BN, which was 2.2 eV too low. Three more were stopped unfinished.", "properties": {"electron barrier": {"bar": "missed, with an error in a change of substrate of 0.63 eV, against a bar of 0.40 and 1.31 for predicting no change", "least_change_taken_as_resolved": "0.65 eV"}, "hole barrier": {"bar": "missed, with an error in a change of substrate of 0.80 eV, against a bar of 0.40 and 1.71 for predicting no change", "least_change_taken_as_resolved": "0.8 eV"}}, "failed": {"a barrier's change between two metals on one substrate": "an error of 0.44 eV, against a bar of 0.40 and 0.38 for predicting no change", "work of separation": "an error in a change of 1.04 J/m², against a bar of 0.45 and 0.54 for predicting no change"}}, "known_limit": "Against measurements of liquid metals on crystals with a gap, this method's works of separation did worse than predicting no change. They are those of ideal, clean faces, and can be many times the measured ones, above all on diamond, SiC and nitrides.", "warnings": ["Nothing tests how far the two crystals would react in time, or whether this interface could be grown. Other faces, endings or oxygen contents can give very different values."], "caution": "Some of these results are doubtful; see the notes after them.", "substrate": {"formula": "ZrO2", "space_group": "P4_2/nmc", "lattice_lengths_A": [3.596, 3.596, 5.201], "face": "(100)", "cells_in_the_ending": 1, "outer_planes_before_relaxing": "ZrO₂, ZrO₂ at 1.8 Å", "on_the_relaxed_bare_face": "each element's outermost atom lies at a depth of 0.0 Å for O and 0.3 Å for Zr", "hse06_gap_eV": 5.69, "r2scan_rvv10_gap_without_spin_orbit_coupling_eV": 4.58, "spin_orbit_coupling_included": true, "bare_ionisation_energy_eV": 7.11, "bare_electron_affinity_eV": 1.42}, "film": {"formula": "IrO2", "space_group": "P4_2/mnm", "lattice_lengths_A": [4.47, 4.47, 3.159], "face": "(100)", "cells_in_the_ending": 1, "outer_planes_before_relaxing": "O, Ir at 0.9 Å, O at 1.7 Å, O at 2.2 Å", "on_the_relaxed_bare_face": "each element's outermost atom lies at a depth of 0.0 Å for O and 0.9 Å for Ir", "note": "The lattice lengths are the unstrained crystal's, and the bare levels the strained film's.", "bare_work_function_eV": 6.17}, "fit": "4 cells of IrO₂(100) on 3 of ZrO₂(100), with [001] along [011], in 56.1 Å² and 171 atoms; the film is strained by +0.8% and −1.5% in the plane and +0.7% along its normal", "values": {"electron_barrier_eV": 2.72, "hole_barrier_eV": 2.97, "work_of_separation_J_per_m2": 2.16, "shortest_distance_across_A": 1.93, "interface_dipole_eV": 2.03}, "standard_errors": {}, "definitions": {"electron_barrier_eV": "The substrate's conduction edge less the Fermi level.", "hole_barrier_eV": "The Fermi level less the substrate's valence edge.", "work_of_separation_J_per_m2": "The energy to part the interface into two relaxed slabs, with the film still strained.", "shortest_distance_across_A": "The shortest distance between an atom of the substrate and one of the film.", "interface_dipole_eV": "How far joining raises the film's levels against the substrate's, from where a common vacuum level puts them."}, "search": ["the learned potential PET-MAD, with D3's dispersion, relaxed 32 placings, and has a work of separation of 1.98 J/m² for this one", "ZrO₂ ends, before relaxing and in one cell of its face, in ZrO₂, ZrO₂ at 1.8 Å", "IrO₂ ends, before relaxing and in one cell of its face, in O, Ir at 0.9 Å, O at 1.7 Å, O at 2.2 Å"], "other_endings": [], "bonding": "shortest distance across 1.93 Å (Ir–O, the film's atom first); contacts within 1.17 times their covalent radii and 0.7 Å of both atoms' shortest: Ir–O 7.1 per nm² at 1.93–2.21 Å, O–Zr 7.1 per nm² at 2.07–2.23 Å, Ir–Zr 1.8 per nm² at 2.61 Å", "structure": {"cell_A": [[3.596, 5.201, 0.0], [-7.192, 5.201, 0.0], [0.0, 0.0, 46.08]], "symbols": "Zr O O Zr O O Zr O O Zr O O Zr O O Zr O O Zr O O Zr O O Zr O O Zr O O Zr O O Zr O O Zr O O Zr O O Zr O O Zr O O Zr O O Zr O O Zr O O Zr O O Zr O O Zr O O Zr O O Zr O O Zr O O Zr O O Zr O O Zr O O Zr O O Zr O O Zr O O Zr O O Zr O O O Ir O O Ir O O Ir O O Ir O O Ir O O Ir O O Ir O O Ir O O Ir O O Ir O O Ir O O Ir O O Ir O O Ir O O Ir O O Ir O O Ir O O Ir O O Ir O O Ir O O Ir O O Ir O O Ir O O Ir O", "substrate_atoms": 99, "positions_from_the_learned_potential_A": [[-3.6, 7.31, 7.01], [-1.8, 6.18, 6.67], [-1.8, 8.63, 6.73], [-1.8, 4.76, 8.28], [-3.59, 5.95, 8.53], [-3.6, 8.59, 8.57], [-3.59, 7.75, 10.5], [-1.8, 6.8, 10.5], [-5.4, 4.19, 10.34], [-1.8, 5.2, 12.18], [-3.6, 6.24, 12.18], [-3.6, 8.84, 12.18], [-3.6, 7.8, 13.98], [-1.8, 6.76, 13.98], [-5.39, 4.16, 13.98], [-1.8, 5.2, 15.78], [-3.6, 6.24, 15.78], [-3.6, 8.84, 15.78], [-3.6, 7.8, 17.58], [-1.8, 6.76, 17.58], [-5.39, 4.16, 17.58], [-1.8, 5.2, 19.38], [-3.6, 6.24, 19.38], [-3.6, 8.84, 19.38], [-3.67, 7.84, 21.15], [-1.92, 6.69, 21.26], [-5.38, 4.12, 21.26], [-1.89, 5.15, 22.88], [-3.79, 6.08, 23.21], [-3.97, 8.82, 23.08], [-3.49, 7.42, 24.81], [-1.64, 5.95, 25.19], [-1.82, 8.09, 23.85], [-0.0, 2.11, 7.01], [-5.39, 6.18, 6.67], [1.8, 3.43, 6.73], [-5.39, 4.76, 8.28], [0.0, 0.75, 8.53], [-0.0, 3.39, 8.57], [0.0, 2.55, 10.5], [-5.39, 6.8, 10.5], [1.8, 4.19, 10.34], [-5.39, 5.2, 12.18], [0.0, 1.04, 12.18], [0.0, 3.64, 12.18], [0.0, 2.6, 13.98], [-5.39, 6.76, 13.98], [1.8, 4.16, 13.98], [-5.39, 5.2, 15.78], [0.0, 1.04, 15.78], [0.0, 3.64, 15.78], [0.0, 2.6, 17.58], [-5.39, 6.76, 17.58], [1.8, 4.16, 17.58], [-5.39, 5.2, 19.38], [0.0, 1.04, 19.38], [0.0, 3.64, 19.38], [0.05, 2.61, 21.2], [-5.35, 6.84, 20.94], [1.73, 4.17, 21.12], [-5.48, 4.8, 23.21], [0.24, 0.96, 22.7], [0.04, 3.65, 23.17], [0.07, 2.42, 24.81], [-6.44, 5.71, 25.12], [1.93, 3.19, 25.44], [-0.0, 7.31, 7.01], [1.8, 6.18, 6.67], [-1.8, 3.43, 6.73], [1.8, 4.76, 8.28], [0.0, 5.95, 8.53], [-3.6, 3.39, 8.57], [0.0, 7.75, 10.5], [-1.8, 1.6, 10.5], [-1.8, 4.19, 10.34], [1.8, 5.2, 12.18], [0.0, 6.24, 12.18], [-3.6, 3.64, 12.18], [-3.6, 2.6, 13.98], [-1.8, 1.56, 13.98], [-1.8, 4.16, 13.98], [1.8, 5.2, 15.78], [0.0, 6.24, 15.78], [-3.6, 3.64, 15.78], [-3.6, 2.6, 17.58], [-1.8, 1.56, 17.58], [-1.8, 4.16, 17.58], [1.8, 5.2, 19.38], [0.0, 6.24, 19.38], [-3.6, 3.64, 19.38], [-0.04, 7.76, 21.2], [-1.77, 1.55, 21.2], [-1.69, 4.14, 21.14], [1.92, 5.29, 22.85], [-0.06, 6.13, 22.76], [-3.25, 3.57, 22.98], [-0.05, 7.29, 24.62], [-1.69, 1.62, 24.21], [-3.53, 3.67, 25.77], [-3.88, 3.69, 39.41], [-1.63, 7.91, 38.42], [-5.09, 4.55, 37.58], [-0.6, 7.15, 37.0], [-2.57, 2.73, 36.17], [-2.74, 8.72, 35.32], [-3.64, 3.52, 34.74], [-1.66, 7.93, 33.9], [-5.08, 4.54, 33.07], [-0.59, 7.14, 32.47], [-2.55, 2.73, 31.64], [-2.73, 8.72, 30.84], [-3.62, 3.51, 30.21], [-1.67, 7.94, 29.41], [-5.12, 4.57, 28.62], [-0.64, 7.15, 27.95], [-2.59, 2.76, 27.19], [-2.66, 8.59, 26.37], [-0.28, 1.09, 39.41], [1.96, 5.31, 38.42], [-1.49, 1.95, 37.58], [3.0, 4.55, 37.0], [-6.16, 5.33, 36.17], [0.85, 6.12, 35.32], [-0.05, 0.92, 34.74], [1.93, 5.33, 33.9], [-1.49, 1.94, 33.07], [3.0, 4.54, 32.47], [-6.16, 5.33, 31.65], [0.87, 6.11, 30.8], [-0.03, 0.92, 30.2], [1.94, 5.34, 29.35], [-1.5, 1.93, 28.57], [3.01, 4.6, 27.86], [-6.03, 5.26, 27.04], [0.78, 6.16, 26.28], [-2.08, 6.29, 39.41], [-3.43, 5.31, 38.42], [-3.29, 7.15, 37.58], [-2.4, 4.55, 37.0], [-0.77, 5.33, 36.17], [-4.54, 6.12, 35.32], [-1.84, 6.12, 34.74], [-3.46, 5.33, 33.9], [-3.29, 7.14, 33.07], [-2.39, 4.54, 32.47], [-0.76, 5.33, 31.64], [-4.54, 6.12, 30.83], [-1.83, 6.12, 30.23], [-3.46, 5.34, 29.41], [-3.34, 7.19, 28.68], [-2.4, 4.55, 27.99], [-0.8, 5.32, 27.08], [-4.3, 6.11, 26.41], [1.52, 3.69, 39.41], [0.17, 2.71, 38.42], [0.3, 4.55, 37.58], [1.2, 1.95, 37.0], [-4.36, 7.93, 36.17], [-0.95, 3.52, 35.32], [1.75, 3.52, 34.74], [0.13, 2.72, 33.9], [0.31, 4.54, 33.07], [1.21, 1.94, 32.47], [-4.37, 7.94, 31.64], [-0.92, 3.51, 30.81], [1.76, 3.52, 30.18], [0.13, 2.72, 29.36], [0.28, 4.56, 28.53], [1.15, 1.92, 27.87], [-4.35, 7.92, 27.21], [-0.9, 3.45, 26.3]], "relaxed_positions_A": [[-3.6, 7.31, 7.01], [-1.8, 6.18, 6.67], [-1.8, 8.63, 6.73], [-1.8, 4.76, 8.28], [-3.59, 5.95, 8.53], [-3.6, 8.59, 8.57], [-3.59, 7.75, 10.5], [-1.8, 6.8, 10.5], [-5.4, 4.19, 10.34], [-1.8, 5.2, 12.18], [-3.6, 6.24, 12.18], [-3.6, 8.84, 12.18], [-3.6, 7.8, 13.98], [-1.8, 6.76, 13.98], [-5.39, 4.16, 13.98], [-1.8, 5.2, 15.78], [-3.6, 6.24, 15.78], [-3.6, 8.84, 15.78], [-3.6, 7.8, 17.58], [-1.8, 6.76, 17.58], [-5.39, 4.16, 17.58], [-1.8, 5.2, 19.38], [-3.6, 6.24, 19.38], [-3.6, 8.84, 19.38], [-3.67, 7.84, 21.17], [-1.92, 6.7, 21.25], [-5.38, 4.13, 21.27], [-1.89, 5.16, 22.89], [-3.8, 6.1, 23.19], [-3.97, 8.83, 23.09], [-3.47, 7.43, 24.8], [-1.67, 5.94, 25.12], [-1.82, 8.1, 23.82], [-0.0, 2.11, 7.01], [-5.39, 6.18, 6.67], [1.8, 3.43, 6.73], [-5.39, 4.76, 8.28], [0.0, 0.75, 8.53], [-0.0, 3.39, 8.57], [0.0, 2.55, 10.5], [-5.39, 6.8, 10.5], [1.8, 4.19, 10.34], [-5.39, 5.2, 12.18], [0.0, 1.04, 12.18], [0.0, 3.64, 12.18], [0.0, 2.6, 13.98], [-5.39, 6.76, 13.98], [1.8, 4.16, 13.98], [-5.39, 5.2, 15.78], [0.0, 1.04, 15.78], [0.0, 3.64, 15.78], [0.0, 2.6, 17.58], [-5.39, 6.76, 17.58], [1.8, 4.16, 17.58], [-5.39, 5.2, 19.38], [0.0, 1.04, 19.38], [0.0, 3.64, 19.38], [0.05, 2.61, 21.2], [-5.35, 6.84, 20.94], [1.73, 4.16, 21.13], [-5.49, 4.82, 23.22], [0.23, 0.96, 22.68], [0.04, 3.65, 23.17], [0.07, 2.43, 24.81], [-6.47, 5.7, 25.1], [1.92, 3.2, 25.42], [-0.0, 7.31, 7.01], [1.8, 6.18, 6.67], [-1.8, 3.43, 6.73], [1.8, 4.76, 8.28], [0.0, 5.95, 8.53], [-3.6, 3.39, 8.57], [0.0, 7.75, 10.5], [-1.8, 1.6, 10.5], [-1.8, 4.19, 10.34], [1.8, 5.2, 12.18], [0.0, 6.24, 12.18], [-3.6, 3.64, 12.18], [-3.6, 2.6, 13.98], [-1.8, 1.56, 13.98], [-1.8, 4.16, 13.98], [1.8, 5.2, 15.78], [0.0, 6.24, 15.78], [-3.6, 3.64, 15.78], [-3.6, 2.6, 17.58], [-1.8, 1.56, 17.58], [-1.8, 4.16, 17.58], [1.8, 5.2, 19.38], [0.0, 6.24, 19.38], [-3.6, 3.64, 19.38], [-0.03, 7.77, 21.21], [-1.78, 1.55, 21.19], [-1.7, 4.13, 21.14], [1.91, 5.29, 22.85], [-0.06, 6.14, 22.76], [-3.24, 3.57, 22.99], [-0.06, 7.29, 24.62], [-1.7, 1.63, 24.2], [-3.57, 3.66, 25.78], [-3.87, 3.69, 39.39], [-1.63, 7.91, 38.4], [-5.09, 4.54, 37.57], [-0.6, 7.14, 36.98], [-2.56, 2.72, 36.15], [-2.74, 8.72, 35.3], [-3.64, 3.51, 34.72], [-1.66, 7.92, 33.88], [-5.08, 4.53, 33.05], [-0.59, 7.14, 32.45], [-2.55, 2.72, 31.62], [-2.74, 8.73, 30.82], [-3.63, 3.52, 30.21], [-1.67, 7.93, 29.4], [-5.13, 4.57, 28.62], [-0.65, 7.16, 27.95], [-2.62, 2.76, 27.19], [-2.68, 8.6, 26.35], [-0.28, 1.09, 39.39], [1.97, 5.31, 38.4], [-1.49, 1.94, 37.57], [3.0, 4.54, 36.98], [-6.16, 5.32, 36.15], [0.86, 6.12, 35.3], [-0.04, 0.91, 34.72], [1.94, 5.32, 33.88], [-1.49, 1.93, 33.05], [3.01, 4.54, 32.45], [-6.16, 5.33, 31.63], [0.86, 6.11, 30.78], [-0.05, 0.93, 30.2], [1.94, 5.33, 29.33], [-1.49, 1.93, 28.55], [3.0, 4.59, 27.87], [-6.06, 5.28, 27.05], [0.76, 6.16, 26.28], [-2.07, 6.29, 39.39], [-3.43, 5.31, 38.4], [-3.29, 7.14, 37.57], [-2.39, 4.54, 36.98], [-0.76, 5.32, 36.15], [-4.54, 6.12, 35.3], [-1.84, 6.12, 34.72], [-3.46, 5.32, 33.88], [-3.28, 7.13, 33.05], [-2.39, 4.54, 32.45], [-0.75, 5.32, 31.63], [-4.54, 6.13, 30.81], [-1.84, 6.13, 30.22], [-3.47, 5.33, 29.4], [-3.32, 7.17, 28.66], [-2.4, 4.54, 27.99], [-0.83, 5.34, 27.08], [-4.33, 6.12, 26.39], [1.52, 3.69, 39.39], [0.17, 2.71, 38.4], [0.31, 4.54, 37.57], [1.2, 1.94, 36.98], [-4.36, 7.93, 36.15], [-0.94, 3.52, 35.3], [1.76, 3.51, 34.72], [0.14, 2.72, 33.88], [0.31, 4.53, 33.05], [1.21, 1.94, 32.45], [-4.37, 7.93, 31.63], [-0.93, 3.52, 30.78], [1.76, 3.52, 30.17], [0.13, 2.72, 29.34], [0.28, 4.56, 28.52], [1.17, 1.92, 27.89], [-4.36, 7.93, 27.2], [-0.92, 3.46, 26.3]], "largest_force_eV_per_A": 0.053}, "notes_on_the_results": {"warnings": ["The joined cell has rearranged, moving an atom of O in ZrO₂ by 2.1 Å, and another search could end elsewhere.", "The crystals have begun to react or mix, and the values include that. These atoms have lost at least half of their shortest bonds to their own crystal, and are bonded to the other: 1 O of ZrO₂ (from Zr to Ir)."]}, "run_times": ["structure search with the learned potential PET-MAD and D3 (171 atoms): 600 s on 16 vCPUs (AMD EPYC).", "r²SCAN+rVV10 potentials and edges of a bulk crystal in our DFT code (6 atoms): 4 s on 16 vCPUs (AMD EPYC).", "HSE06 band edges of a bulk crystal in our DFT code (6 atoms): 6 s on 16 vCPUs (AMD EPYC).", "r²SCAN+rVV10 relaxation of a slab in our DFT code, 3 runs (72 to 171 atoms): 63 to 439 s each on 16 vCPUs (AMD EPYC).", "r²SCAN+rVV10 single point of a slab in our DFT code (171 atoms): 194 s on 60 vCPUs (AMD EPYC).", "r²SCAN+rVV10 single point of a slab in our DFT code, 2 runs (72 to 99 atoms): 85 to 228 s each on 16 vCPUs (Intel Xeon)."]}